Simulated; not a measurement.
{"formula": "Ra2LuAsO6", "space_group": "Fm-3m", "property": "band gap", "method": {"name": "HSE06, without phonons or spin–orbit coupling, but for the values that name the coupling", "program": "dft", "known_error": "In our tests on crystals other than halides to which it gave 4 to 6 eV, HSE06 missed 14 measured band gaps by 0.4 eV on average, nearly always too narrow, and 28 edges of absorption by as much, either way."}, "notes": ["The change that spin–orbit coupling makes to the gap is from HSE06 made self-consistent with it.", "The remaining notes are on the crystal's structure and ground state.", "Nearly all the compounds of Ra from which the hull is built are copies of like elements' compounds, so a missing competing phase is likelier than usual."], "values": {"band_gap_eV": 4.49, "gap_type": "direct", "valence_top_at": "Γ", "conduction_bottom_at": "Γ", "least_direct_gap_eV": 4.49, "band_gap_with_spin_orbit_eV": 4.41, "gap_type_with_spin_orbit": "indirect, but nearly direct", "least_direct_gap_with_spin_orbit_eV": 4.43}, "structure": {"cell": {"a": 8.244}, "sites": [["Ra", "8c", 0.25, 0.25, 0.25], ["Lu", "4a", 0, 0, 0], ["As", "4b", 0.5, 0.5, 0.5], ["O", "24e", 0.2713, 0, 0]], "relaxed_in": "r²SCAN", "starting_structure": "a guess, made by putting other elements into a known structure and scaling its cell"}, "ground_state": {"method": "r²SCAN", "program": "dft", "energy_above_hull_meV_per_atom": 110, "band_gap_eV": 3.39, "band_gap_with_spin_orbit_eV": 3.34, "magnetic_order": "none"}, "run_times": {"this_property": ["HSE06 single point with band energies (10 atoms, 4×4×4 k-mesh, bands at 1 k-point): 9 s on 16 vCPUs (Intel Xeon).", "HSE06 single point with band energies (10 atoms, 3×3×3 k-mesh, bands at 1 k-point): 99 s on 16 vCPUs (Intel Xeon).", "HSE06+SOC single point with band energies (10 atoms, 3×3×3 k-mesh, bands at 1 k-point): 2.7 min on 32 vCPUs (Intel Xeon).", "Together these used 1.9 vCPU-hours."]}}